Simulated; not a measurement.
{"property": "segregation of a dopant, solute or vacancy to a planar fault", "host": "Ge", "host_structure": "diamond-cubic", "fault": "intrinsic stacking fault on (1 1 1)", "guest": "As on a site of Ge, at a charge of +1", "series": ["Guests on sites of Ge at the intrinsic stacking fault on (1 1 1) in diamond-cubic Ge"], "definition": "A segregation energy is that of the cell with the guest at a site, less that with it at the reference, 12.7 Å from the fault's middle. A negative one means that the fault binds the guest. The cell has a uniform background of opposite charge, and no free carriers. The record is for this charge alone, which needn't be the stable one.", "method": "r²SCAN, with plane waves and PAW, in a fixed periodic cell of 192 sites, in which the faults lie 26 Å apart and the guest 13.9 Å from its images. The learned potential PET-MAD, which knows no charge, relaxed 20 starts, with the guest or its neighbours pushed off each site. r²SCAN relaxed every atom, from each ideal site, shaken and without symmetry. The plane waves faded out smoothly about a cutoff of 390 eV, with Gaussian smearing of 0.01 eV, and energies are taken to zero width. The k-mesh was 2×2×1, shifted off Γ. The DFT code's search for lower electronic states ran on each final structure, and included magnetic ones. HSE06 and PBEsol repeated the main sites as single points on r²SCAN's structures, at 300 and 300 eV. The structures were scaled by 1.000 for PBEsol, which brings the pure host to that functional's own volume. There is no spin–orbit coupling, and no vibration or temperature. Neighbours are listed out to 3.00 Å, or to 1.22 times the nearest one's distance if that is more.", "known_errors": "No segregation energy has been checked against a measurement. Wider or longer cells moved ten guests' energies by 0.003 eV (3%) on average, and at most by 0.019. A search with about three times the starts, and harder shakes, changed one of 32 cases drawn at random by over 0.01 eV: an interstitial H, by 0.08. None of those guests had a lone pair.", "segregation_energy_on_the_site_nearest_the_fault's_middle_eV": {"r2SCAN": -0.032, "HSE06": -0.025, "PBEsol": -0.033}, "agreement": "The methods agree on the sign. They span 0.008, or 27% of their mean size.", "sites": [{"height_ang": -0.41, "segregation_energy_eV": {"r2SCAN": -0.032, "HSE06": -0.025, "PBEsol": -0.033}, "r2SCAN": {"without_the_guest": {"stacking": "hexagonal", "neighbours_ang": "3 Ge at 2.460, 1 Ge at 2.476", "bader_charge_e": 0.0}, "neighbours_ang": "3 Ge at 2.504, 1 Ge at 2.525", "move_off_the_site_ang": 0.0, "bader_charge_e": -0.45, "gap_on_a_mesh_that_misses_the_band_edges_eV": 0.79}}, {"height_ang": -2.89, "segregation_energy_eV": {"r2SCAN": -0.017, "HSE06": -0.012, "PBEsol": -0.018}, "r2SCAN": {"without_the_guest": {"stacking": "hexagonal", "neighbours_ang": "3 Ge at 2.459, 1 Ge at 2.476", "bader_charge_e": 0.0}, "neighbours_ang": "3 Ge at 2.506, 1 Ge at 2.523", "move_off_the_site_ang": 0.0, "bader_charge_e": -0.45, "gap_on_a_mesh_that_misses_the_band_edges_eV": 0.81}}, {"height_ang": -3.71, "segregation_energy_eV": {"r2SCAN": -0.012}, "r2SCAN": {"without_the_guest": {"stacking": "cubic", "neighbours_ang": "4 Ge at 2.458", "bader_charge_e": 0.0}, "neighbours_ang": "4 Ge at 2.504", "move_off_the_site_ang": 0.0, "bader_charge_e": -0.45, "gap_on_a_mesh_that_misses_the_band_edges_eV": 0.77}}, {"height_ang": -10.26, "segregation_energy_eV": {"r2SCAN": 0.001}, "r2SCAN": {"without_the_guest": {"stacking": "cubic", "neighbours_ang": "4 Ge at 2.458", "bader_charge_e": 0.0}, "neighbours_ang": "4 Ge at 2.505", "move_off_the_site_ang": 0.0, "bader_charge_e": -0.45, "gap_on_a_mesh_that_misses_the_band_edges_eV": 0.73}}, {"height_ang": -12.72, "role": "the reference", "stands_at_eV": 0.0, "r2SCAN": {"without_the_guest": {"stacking": "cubic", "neighbours_ang": "4 Ge at 2.458", "bader_charge_e": 0.0}, "neighbours_ang": "4 Ge at 2.505", "move_off_the_site_ang": 0.0, "bader_charge_e": -0.45, "gap_on_a_mesh_that_misses_the_band_edges_eV": 0.74}}], "clean_fault_r2SCAN": {"energy_mJ_per_m2": 77.8, "expansion_along_the_normal_ang": 0.042, "volume_for_each_site_ang3": 22.9}, "perfect_crystal_r2SCAN": {"space_group": "Fd-3m (227)", "unstrained_cell_to_which_the_indices_refer": {"a_ang": 5.677, "b_ang": 5.677, "c_ang": 5.677, "alpha": 90.0, "beta": 90.0, "gamma": 90.0}, "bulk_modulus_at_fixed_shape_and_sites_GPa": 72, "unstrained_gap_eV": 0.36}, "structures_r2SCAN": {"about": "The atoms are those nearest the guest, in Å from it, with z along the fault's normal.", "cell_ang": [[12.042, -6.952, 0.0], [0.0, 13.905, 0.0], [0.0, 0.0, 26.262]], "at_a_height_of_-0.41_ang": ["As 0.000 0.000 0.000", "Ge 2.041 1.179 0.842", "Ge -0.001 -2.359 0.842", "Ge -2.044 1.179 0.842", "Ge -0.001 0.000 -2.525", "Ge 1.993 3.494 -0.015", "Ge 4.022 -0.019 -0.015", "Ge -2.029 -3.472 -0.015", "Ge 2.029 -3.473 -0.015", "Ge -4.022 -0.019 -0.015", "Ge -1.994 3.494 -0.015", "Ge 2.025 1.170 -3.296", "Ge -0.002 -2.341 -3.295", "Ge -2.029 1.170 -3.295", "Ge 2.001 1.156 3.323", "Ge -0.001 -2.311 3.323", "Ge -2.002 1.156 3.322", "Ge 0.000 0.001 4.143"], "at_the_reference": ["As 0.000 0.000 0.000", "Ge 2.044 1.180 -0.838", "Ge -0.001 0.000 2.505", "Ge -0.001 -2.361 -0.838", "Ge -2.045 1.180 -0.838", "Ge 1.996 3.493 0.013", "Ge 4.023 -0.018 0.013", "Ge -2.027 -3.475 0.013", "Ge 2.027 -3.475 0.013", "Ge -4.023 -0.018 0.013", "Ge -1.996 3.493 0.013", "Ge 1.997 1.153 -3.301", "Ge -2.027 -1.170 3.276", "Ge 2.026 -1.170 3.276", "Ge 0.000 -2.305 -3.301", "Ge 0.000 2.340 3.276", "Ge -1.996 1.153 -3.301"]}, "run_times": ["r²SCAN relaxation of the perfect crystal, in the DFT code (2 atoms): 8 s on 8 vCPUs (AMD EPYC).", "r²SCAN relaxation of a fault, with single points of it and of the perfect crystal, in the DFT code (16 atoms): 52 s on 16 vCPUs (AMD EPYC).", "a search of a guest's sites and forms on the learned potential PET-MAD (192 atoms): 86 s on 16 vCPUs (AMD EPYC).", "r²SCAN runs of the wide cell without a guest, in the DFT code, 2 runs (192 atoms): 43 to 105 s each on 16 vCPUs (AMD EPYC).", "r²SCAN relaxation and single point of a guest at one site, in the DFT code, 5 runs (192 atoms): 522 to 670 s each on 16 vCPUs (AMD EPYC).", "HSE06 single points on r²SCAN's structures, in the DFT code (192 atoms): 65 s on one H100.", "PBEsol search for the perfect crystal's volume, in the DFT code (2 atoms): 3 s on 8 vCPUs (AMD EPYC).", "PBEsol single points on r²SCAN's structures, in the DFT code, 3 runs (192 atoms): 225 to 301 s each on 16 vCPUs (AMD EPYC)."]}